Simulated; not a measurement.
{"subject": "Diffusion of Al's own atoms along the Σ9 (221)[1-10] symmetric tilt boundary of Al (fcc)", "series": ["Solutes and the host's own atoms diffusing along the Σ9 (221)[1-10] symmetric tilt boundary of Al (fcc), in which the moving element changes", "Diffusion of the host's own atoms along grain boundaries of Al (fcc), in which the boundary changes", "Diffusion of the host's own atoms along the Σ9 (221)[1-10] symmetric tilt boundary of metals, in which the host changes"], "method": "Plane-wave PAW r²SCAN, at a cutoff of 300 eV, with no spin–orbit coupling, zero-point energy, tunnelling or entropy. The periodic cell has 160 sites and one defect, 10.2 Å from its images. Its size is fixed, as are the atoms at its second boundary, 13.7 Å away. The perfect crystal's cell has 108 sites, and meshes that are about as dense. A learned potential proposed the defect's forms and the hops between them, some of several atoms at once, within about 4.5 Å of the boundary. An optimiser of ours then relaxed on r²SCAN's forces the forms that might be lowest, and the forms and saddles of the lowest routes, aiming at 0.03 eV/Å, on 4 k-points and with a Gaussian smearing of 0.25 eV. Those runs had no spin. Each relaxed hop was traced from end to end, in steps that move no atom by more than about 1 Å, so a short one may have no points but its ends and its top. No frequencies were calculated. Each energy is a single point on 22 k-points, with a search for lower electronic states, extrapolated from a smearing of 0.15 eV. There the program solves a few k-points and interpolates to the rest, and the search's trials take a coarser mesh. The other methods are such single points on r²SCAN's deciding structures, on 22 k-points, scaled to their own volume of Al: PBEsol (300 eV, lengths × 1.0048) and RPBE (300 eV, lengths × 1.0177). Lengths, charges and moments are r²SCAN's. A route is a chain of hops that carries the defect on without end, at least partly along the named direction, and its migration barrier is its highest point over that defect's lowest form. An activation energy adds the cost of forming that defect, with the host's atoms taken from or given to the perfect crystal.", "known_errors": "In random cases without a gap, a second search, twice as hard and on another potential, changed the easiest direction's value by 0.03 eV on average (2% of the mean value), and by over 0.1 eV in 4 of 32, and the other direction's by 0.02 eV on average (1% of the mean value), and by over 0.1 eV in 3 of 32. In tests, mostly of metals' grain boundaries, a new search in a cell of about twice the area changed the easiest direction's value by 0.15 eV on average (8% of the mean value), and by over 0.1 eV in 7 of 12, and the other direction's by 0.13 eV on average (6% of the mean value), and by over 0.1 eV in 3 of 11. One ordered boundary or interface at 0 K isn't a real one, which is more disordered and has many routes.", "lab_check": "This sort missed its lab check, of activation energies in metals. Differences between guests in one metal were off by 0.41 eV, or 148% of their measured size. Differences between metals' self-diffusion were off by 0.50 eV, or 54% of their measured size. Most guests' measurements are of the triple product, which includes segregation, and were compared with the route's top over the guest in the perfect crystal. The median of three of our higher-energy boundaries stood for a polycrystal. Each was taken in its easiest direction, though a real polycrystal needs the harder ones too.", "clean_boundary": {"method": "r²SCAN", "crystal": "fcc", "sigma": 9, "disorientation_deg": 38.94, "energy_J_m2": 0.585, "excess_volume_A": 0.42, "work_of_separation_J_m2": 1.55, "roomiest_hole_radius_A": 2.22, "roomiest_hole_radius_in_the_bulk_A": 2.0, "repeat_in_coincidence_cells": 1, "found_by": "A search of 1,382 trials on interatomic potentials, ranked by the learned PET-MAD, varied the grains' slide, the boundary's number of atoms and its repeat, at the crystal's composition. r²SCAN relaxed the lowest candidates, and this is the lowest of those that ended soundly, or the simplest that ties with it. Another form lies within 3% of its energy."}, "in_the_perfect_crystal": [{"defect": "the Al vacancy", "searched": {"PET-MAD": {"starts": 5, "forms": 1, "paths": 1}, "r²SCAN": {"forms": 1, "paths": 1}}, "forms": [{"form": "A", "emptiest_Al_site_before_it_was_emptied": {"neighbours_A": {"Al": [2.82, 2.82, 2.82, 2.82, 2.82, 2.82, 2.82, 2.82, 2.82, 2.82, 2.82, 2.82]}, "next_atom_beyond_those_A": 3.99, "Voronoi_volume_A3": 15.9}, "nearest_atom_to_that_site_now_A": 2.78, "over_the_lowest_form_eV": {"r²SCAN": 0.0}}], "formation_energy_eV": {"r²SCAN": 0.74, "PBEsol": 0.76, "RPBE": 0.65}, "main_hops": [{"hop": 1, "between_forms": ["A", "A"], "atoms_that_move_A": [["Al", 2.74]], "Al_at_the_top": {"neighbours_A": {"Al": [2.58, 2.59, 2.59, 2.59, 3.06, 3.06, 3.06, 3.06]}, "next_atom_beyond_those_A": 3.7, "Voronoi_volume_A3": 19.9}, "top_over_its_two_ends_eV": {"r²SCAN": [0.77, 0.77]}, "top_over_the_lowest_form_eV": {"r²SCAN": 0.77}}], "lowest_route_in_any_direction": {"hops_in_a_repeat": 1, "repeat_A": 2.83, "highest_hop": 1, "migration_barrier_eV": {"r²SCAN": 0.77, "PBEsol": 0.63, "RPBE": 0.6}}}, {"defect": "the Al interstitial", "searched": {"PET-MAD": {"starts": 32, "forms": 1, "paths": 62}, "r²SCAN": {"forms": 1, "paths": 1, "further_tops_looked_at": 1}}, "forms": [{"form": "A", "Al_atom_farthest_off_a_site": {"neighbours_A": {"Al": [2.35, 2.48, 2.49, 2.49, 2.49, 2.78, 2.93, 2.93, 2.94, 2.95]}, "next_atom_beyond_those_A": 4.03, "Voronoi_volume_A3": 14.0, "from_the_nearest_Al_site_A": 1.18}, "host_atoms_well_off_their_sites": 2, "over_the_lowest_form_eV": {"r²SCAN": 0.0}}], "formation_energy_eV": {"r²SCAN": 3.59, "PBEsol": 3.03, "RPBE": 2.84}, "main_hops": [{"hop": 1, "between_forms": ["A", "A"], "atoms_that_move_A": [["Al", 1.16], ["Al", 0.9], ["Al", 0.9]], "Al_at_the_top": {"neighbours_A": {"Al": [2.39, 2.39, 2.47, 2.47, 2.58, 2.58, 2.87, 2.88]}, "next_atom_beyond_those_A": 3.49, "Voronoi_volume_A3": 14.0}, "top_over_its_two_ends_eV": {"r²SCAN": [0.14, 0.14]}, "top_over_the_lowest_form_eV": {"r²SCAN": 0.14}}], "lowest_route_in_any_direction": {"hops_in_a_repeat": 2, "repeat_A": 3.99, "highest_hop": 1, "migration_barrier_eV": {"r²SCAN": 0.14, "PBEsol": 0.11, "RPBE": 0.11}}}], "at_the_boundary": [{"defect": "the Al vacancy", "searched": {"PET-MAD": {"starts": 30, "forms": 7, "paths": 25}, "r²SCAN": {"forms": 7, "paths": 2, "further_tops_looked_at": 2}}, "forms": [{"form": "A", "emptiest_Al_site_before_it_was_emptied": {"height_A": 1.24, "neighbours_A": {"Al": [2.68, 2.76, 2.76, 2.8, 2.82, 2.82, 2.82, 2.82, 2.87, 2.87]}, "next_atom_beyond_those_A": 3.53, "Voronoi_volume_A3": 17.5}, "nearest_atom_to_that_site_now_A": 2.55, "over_the_lowest_form_eV": {"r²SCAN": 0.0}}, {"form": "B", "emptiest_Al_site_before_it_was_emptied": {"height_A": 0.6, "neighbours_A": {"Al": [2.68, 2.76, 2.76, 2.79, 2.79, 2.8, 2.82, 2.82, 2.82, 2.82]}, "next_atom_beyond_those_A": 3.89, "Voronoi_volume_A3": 16.9}, "nearest_atom_to_that_site_now_A": 1.73, "host_atoms_well_off_their_sites": 1, "over_the_lowest_form_eV": {"r²SCAN": 0.05}}, {"form": "C", "emptiest_Al_site_before_it_was_emptied": {"height_A": 3.25, "neighbours_A": {"Al": [2.79, 2.8, 2.8, 2.8, 2.82, 2.82, 2.82, 2.82, 2.83, 2.83, 2.85, 2.85]}, "next_atom_beyond_those_A": 3.97, "Voronoi_volume_A3": 15.8}, "nearest_atom_to_that_site_now_A": 2.72, "over_the_lowest_form_eV": {"r²SCAN": 0.12}}, {"form": "D", "emptiest_Al_site_before_it_was_emptied": {"height_A": 1.79, "neighbours_A": {"Al": [2.8, 2.8, 2.82, 2.82, 2.82, 2.82, 2.87, 2.87, 2.87, 2.87, 2.88]}, "next_atom_beyond_those_A": 3.53, "Voronoi_volume_A3": 17.2}, "nearest_atom_to_that_site_now_A": 2.74, "over_the_lowest_form_eV": {"r²SCAN": 0.2}}, {"form": "E", "emptiest_Al_site_before_it_was_emptied": {"height_A": 3.85, "neighbours_A": {"Al": [2.8, 2.81, 2.81, 2.82, 2.82, 2.83, 2.83, 2.84, 2.84, 2.84, 2.87, 2.87]}, "next_atom_beyond_those_A": 3.96, "Voronoi_volume_A3": 16.1}, "nearest_atom_to_that_site_now_A": 2.64, "over_the_lowest_form_eV": {"r²SCAN": 0.27}}], "formation_energy_eV": {"r²SCAN": 0.52, "PBEsol": 0.48, "RPBE": 0.45}, "main_hops": [{"hop": 1, "between_forms": ["A", "B"], "atoms_that_move_A": [["Al", 1.6]], "Al_at_the_top": {"height_A": 0.2, "neighbours_A": {"Al": [2.77, 2.77, 2.79, 2.8, 2.95, 2.95]}, "next_atom_beyond_those_A": 3.29, "Voronoi_volume_A3": 21.3}, "top_over_its_two_ends_eV": {"r²SCAN": [0.17, 0.12]}, "top_over_the_lowest_form_eV": {"r²SCAN": 0.17}}, {"hop": 2, "between_forms": ["A", "B"], "atoms_that_move_A": [["Al", 2.53], ["Al", 1.11]], "Al_at_the_top": {"height_A": 0.36, "neighbours_A": {"Al": [2.57, 2.66, 2.71, 2.82, 2.82, 2.9, 3.17, 3.2]}, "next_atom_beyond_those_A": 3.3, "Voronoi_volume_A3": 19.7}, "top_over_its_two_ends_eV": {"r²SCAN": [0.37, 0.31]}, "top_over_the_lowest_form_eV": {"r²SCAN": 0.37}}], "lowest_route_along_[1-10]": {"hops_in_a_repeat": 2, "repeat_A": {"[1-10]": 2.82, "[11-4]": 0.0}, "highest_hop": 2, "migration_barrier_eV": {"r²SCAN": 0.37, "PBEsol": 0.27, "RPBE": 0.25}}, "lowest_route_along_[11-4]": {"hops_in_a_repeat": 4, "repeat_A": {"[1-10]": 2.82, "[11-4]": 8.47}, "highest_hop": 2, "migration_barrier_eV": {"r²SCAN": 0.37, "PBEsol": 0.27, "RPBE": 0.25}}}, {"defect": "the Al interstitial", "searched": {"PET-MAD": {"starts": 68, "forms": 4, "paths": 53}, "r²SCAN": {"forms": 3, "paths": 2, "further_tops_looked_at": 4}}, "forms": [{"form": "A", "Al_atom_farthest_off_a_site": {"height_A": 0.51, "neighbours_A": {"Al": [2.48, 2.53, 2.54, 2.58, 2.64, 2.64, 2.65, 2.66]}, "next_atom_beyond_those_A": 3.48, "Voronoi_volume_A3": 14.9, "from_the_nearest_Al_site_A": 2.12}, "host_atoms_well_off_their_sites": 1, "over_the_lowest_form_eV": {"r²SCAN": 0.0}}, {"form": "B", "Al_atom_farthest_off_a_site": {"height_A": 1.43, "neighbours_A": {"Al": [2.65, 2.69, 2.69, 2.75, 2.81, 2.81, 2.82, 2.91, 2.94, 3.24, 3.28]}, "next_atom_beyond_those_A": 3.83, "Voronoi_volume_A3": 17.4, "from_the_nearest_Al_site_A": 1.53}, "host_atoms_well_off_their_sites": 4, "over_the_lowest_form_eV": {"r²SCAN": 0.31}}, {"form": "C", "Al_atom_farthest_off_a_site": {"height_A": 0.23, "neighbours_A": {"Al": [2.47, 2.53, 2.59, 2.61, 2.66, 2.67, 2.74, 2.78, 3.19]}, "next_atom_beyond_those_A": 3.73, "Voronoi_volume_A3": 16.0, "from_the_nearest_Al_site_A": 1.96}, "host_atoms_well_off_their_sites": 2, "over_the_lowest_form_eV": {"r²SCAN": 0.5}}], "formation_energy_eV": {"r²SCAN": 0.8, "PBEsol": 0.68, "RPBE": 0.63}, "main_hops": [{"hop": 1, "between_forms": ["A", "A"], "atoms_that_move_A": [["Al", 2.58], ["Al", 2.28], ["Al", 2.24]], "Al_at_the_top": {"height_A": 1.42, "neighbours_A": {"Al": [2.56, 2.58, 2.64, 2.69, 2.73, 2.74, 2.85, 3.07, 3.15, 3.29, 3.32]}, "next_atom_beyond_those_A": 3.79, "Voronoi_volume_A3": 16.9}, "top_over_its_two_ends_eV": {"r²SCAN": [0.37, 0.37]}, "top_over_the_lowest_form_eV": {"r²SCAN": 0.37}}, {"hop": 2, "between_forms": ["A", "A"], "atoms_that_move_A": [["Al", 2.41], ["Al", 2.28]], "Al_at_the_top": {"height_A": 0.51, "neighbours_A": {"Al": [2.46, 2.51, 2.66, 2.74, 2.78, 2.79, 2.82, 3.04, 3.11, 3.2]}, "next_atom_beyond_those_A": 3.71, "Voronoi_volume_A3": 16.8}, "top_over_its_two_ends_eV": {"r²SCAN": [0.45, 0.45]}, "top_over_the_lowest_form_eV": {"r²SCAN": 0.45}}], "lowest_route_along_[1-10]": {"hops_in_a_repeat": 1, "repeat_A": {"[1-10]": 5.65, "[11-4]": 0.0}, "highest_hop": 1, "migration_barrier_eV": {"r²SCAN": 0.37, "PBEsol": 0.23, "RPBE": 0.22}}, "lowest_route_along_[11-4]": {"hops_in_a_repeat": 2, "repeat_A": {"[1-10]": 2.82, "[11-4]": 8.47}, "highest_hop": 2, "migration_barrier_eV": {"r²SCAN": 0.45, "PBEsol": 0.33, "RPBE": 0.31}}}], "result": {"in the perfect crystal": {"carried_in_r²SCAN_by": "the Al vacancy", "activation_energy_eV": {"r²SCAN": 1.52, "PBEsol": 1.39, "RPBE": 1.24}}, "along [1-10]": {"carried_in_r²SCAN_by": "the Al vacancy", "activation_energy_eV": {"r²SCAN": 0.88, "PBEsol": 0.75, "RPBE": 0.7}}, "along [11-4]": {"carried_in_r²SCAN_by": "the Al vacancy", "activation_energy_eV": {"r²SCAN": 0.88, "PBEsol": 0.75, "RPBE": 0.7}}, "easiest_direction_less_the_perfect_crystal_eV": {"r²SCAN": -0.63, "PBEsol": -0.64, "RPBE": -0.55}, "agreement": "The methods agree on the sign. In r²SCAN, PBEsol and RPBE the activation energy is lower along the boundary. They span 0.09 eV, or 14% of the largest.", "log10_rates": {"about": "The common logarithm of (kT/h) exp(−E/kT), per second, with that activation energy as E. The prefactor is assumed, and entropies and correlation are left out, so it may be off by a few powers of ten.", "at_100_C": {"easiest direction": {"r²SCAN": 1.0, "PBEsol": 2.8, "RPBE": 3.4, "spread": 2.4}, "perfect crystal": {"r²SCAN": -7.6, "PBEsol": -5.9, "RPBE": -3.9, "spread": 3.7}}, "at_400_C": {"easiest direction": {"r²SCAN": 6.6, "PBEsol": 7.5, "RPBE": 7.9, "spread": 1.3}, "perfect crystal": {"r²SCAN": 1.8, "PBEsol": 2.7, "RPBE": 3.9, "spread": 2.1}}}}, "structures": {"of": "the Al vacancy, at the boundary, relaxed in r²SCAN", "cell_A": [[5.6493, 8.4739, 0.0], [-5.6493, 8.4739, 0.0], [0.0, 0.0, 27.4656]], "boundary_at_z_A": 13.73, "symbols": "Al Al Al Al Al Al Al Al Al Al Al Al Al Al Al Al Al Al Al Al Al Al Al Al Al Al Al Al Al Al Al Al Al Al Al Al Al Al Al Al Al Al Al Al Al Al Al Al Al Al Al Al Al Al Al Al Al Al Al Al Al Al Al Al Al Al Al Al Al Al Al Al Al Al Al Al Al Al Al Al Al Al Al Al Al Al Al Al Al Al Al Al Al Al Al Al Al Al Al Al Al Al Al Al Al Al Al Al Al Al Al Al Al Al Al Al Al Al Al Al Al Al Al Al Al Al Al Al Al Al Al Al Al Al Al Al Al Al Al Al Al Al Al Al Al Al Al Al Al Al Al Al Al Al Al Al Al Al Al", "lowest_form_A": [[-1.41, 13.68, 0.6], [-2.82, 15.96, 1.24], [-1.41, 9.91, 1.79], [-2.82, 14.15, 25.67], [-1.41, 11.72, 26.23], [-2.82, 9.44, 26.87], [1.41, 5.2, 0.6], [0.0, 7.48, 1.24], [1.41, 1.44, 1.79], [0.0, 5.68, 25.67], [1.41, 3.25, 26.23], [0.0, 0.96, 26.87], [1.41, 13.68, 0.6], [0.0, 15.96, 1.24], [1.41, 9.91, 1.79], [0.0, 14.15, 25.67], [1.41, 11.72, 26.23], [0.0, 9.44, 26.87], [4.24, 13.68, 0.6], [2.82, 15.96, 1.24], [4.24, 9.91, 1.79], [2.82, 14.15, 25.67], [4.24, 11.72, 26.23], [2.82, 9.44, 26.87], [-2.83, 12.22, 2.51], [-1.41, 14.58, 3.25], [-2.83, 8.49, 3.85], [-1.42, 10.81, 4.54], [-2.83, 13.16, 5.21], [-1.42, 15.54, 5.87], [-2.84, 9.41, 6.53], [-1.42, 11.76, 7.22], [-2.84, 14.11, 7.87], [-1.43, 16.48, 8.54], [-2.84, 10.35, 9.21], [-1.43, 12.7, 9.92], [-2.82, 15.03, 10.52], [-1.43, 8.95, 11.21], [-2.82, 11.27, 11.92], [-2.82, 15.9, 13.12], [-1.42, 11.85, 14.24], [-2.82, 9.49, 14.94], [-1.43, 15.53, 15.51], [-2.83, 13.22, 16.21], [-1.42, 10.86, 16.94], [-2.83, 16.95, 17.55], [-1.42, 14.61, 18.23], [-2.83, 12.27, 18.91], [-1.42, 9.89, 19.58], [-2.83, 16.02, 20.24], [-1.42, 13.66, 20.92], [-2.82, 11.31, 21.58], [-1.41, 8.94, 22.25], [-2.83, 15.07, 22.93], [-1.41, 12.73, 23.62], [-2.82, 10.35, 24.21], [-1.41, 16.46, 24.95], [0.0, 3.74, 2.51], [1.41, 6.11, 3.25], [-0.0, 0.02, 3.85], [1.41, 2.34, 4.53], [-0.01, 4.68, 5.2], [1.41, 7.07, 5.87], [-0.01, 0.93, 6.54], [1.4, 3.28, 7.21], [-0.01, 5.63, 7.87], [1.41, 8.01, 8.55], [-0.02, 1.88, 9.22], [1.4, 4.21, 9.89], [-0.02, 6.6, 10.48], [1.39, 0.48, 11.24], [-0.02, 2.8, 11.93], [1.41, 5.23, 12.48], [-0.03, 7.51, 13.12], [1.42, 3.29, 14.3], [0.01, 0.99, 14.9], [1.39, 7.05, 15.51], [-0.0, 4.74, 16.22], [1.41, 2.38, 16.95], [-0.01, 8.48, 17.55], [1.41, 6.14, 18.24], [-0.01, 3.79, 18.91], [1.41, 1.42, 19.58], [-0.0, 7.54, 20.24], [1.41, 5.19, 20.92], [0.0, 2.84, 21.58], [1.41, 0.46, 22.25], [-0.0, 6.59, 22.93], [1.41, 4.26, 23.62], [0.0, 1.88, 24.21], [1.41, 7.98, 24.95], [-0.0, 12.22, 2.51], [1.41, 14.58, 3.25], [0.0, 8.49, 3.84], [1.41, 10.82, 4.53], [-0.0, 13.16, 5.21], [1.41, 15.54, 5.87], [-0.01, 9.41, 6.54], [1.4, 11.76, 7.21], [-0.01, 14.11, 7.87], [1.39, 16.48, 8.55], [-0.01, 10.35, 9.21], [1.39, 12.68, 9.89], [-0.04, 15.03, 10.52], [1.4, 8.96, 11.24], [-0.04, 11.27, 11.92], [1.38, 13.7, 12.48], [-0.05, 15.9, 13.12], [1.39, 11.76, 14.3], [-0.02, 9.49, 14.94], [1.4, 15.53, 15.51], [-0.01, 13.22, 16.21], [1.4, 10.85, 16.95], [-0.0, 16.95, 17.55], [1.41, 14.61, 18.24], [-0.0, 12.26, 18.91], [1.4, 9.89, 19.58], [-0.0, 16.02, 20.24], [1.41, 13.66, 20.92], [-0.0, 11.31, 21.58], [1.41, 8.94, 22.25], [-0.0, 15.06, 22.93], [1.41, 12.73, 23.62], [0.0, 10.35, 24.21], [1.41, 16.46, 24.95], [2.82, 12.22, 2.51], [4.24, 14.58, 3.25], [2.82, 8.49, 3.85], [4.23, 10.81, 4.53], [2.82, 13.16, 5.2], [4.23, 15.54, 5.87], [2.82, 9.41, 6.54], [4.23, 11.75, 7.21], [2.81, 14.11, 7.87], [4.22, 16.49, 8.53], [2.81, 10.35, 9.22], [4.22, 12.69, 9.88], [2.81, 15.07, 10.48], [4.22, 8.94, 11.24], [2.81, 11.27, 11.93], [4.22, 13.7, 12.49], [2.81, 15.98, 13.13], [4.23, 11.75, 14.31], [2.81, 9.47, 14.91], [4.22, 15.52, 15.51], [2.82, 13.21, 16.22], [4.23, 10.84, 16.94], [2.82, 16.95, 17.55], [4.23, 14.62, 18.24], [2.82, 12.26, 18.91], [4.23, 9.89, 19.58], [2.82, 16.01, 20.24], [4.24, 13.66, 20.92], [2.82, 11.31, 21.58], [4.24, 8.94, 22.25], [2.82, 15.07, 22.93], [4.24, 12.73, 23.62], [2.82, 10.35, 24.21], [4.24, 16.46, 24.95]], "top_of_the_easiest_route_A": [[-1.41, 13.68, 0.6], [-2.82, 15.96, 1.24], [-1.41, 9.91, 1.79], [-2.82, 14.15, 25.67], [-1.41, 11.72, 26.23], [-2.82, 9.44, 26.87], [1.41, 5.2, 0.6], [0.0, 7.48, 1.24], [1.41, 1.44, 1.79], [0.0, 5.68, 25.67], [1.41, 3.25, 26.23], [0.0, 0.96, 26.87], [1.41, 13.68, 0.6], [0.0, 15.96, 1.24], [1.41, 9.91, 1.79], [0.0, 14.15, 25.67], [1.41, 11.72, 26.23], [0.0, 9.44, 26.87], [4.24, 13.68, 0.6], [2.82, 15.96, 1.24], [4.24, 9.91, 1.79], [2.82, 14.15, 25.67], [4.24, 11.72, 26.23], [2.82, 9.44, 26.87], [-2.83, 12.21, 2.52], [-1.42, 14.57, 3.26], [-2.84, 8.48, 3.85], [-1.44, 10.8, 4.54], [-2.85, 13.15, 5.22], [-1.45, 15.52, 5.88], [-2.86, 9.39, 6.54], [-1.45, 11.74, 7.23], [-2.87, 14.09, 7.88], [-1.47, 16.45, 8.57], [-2.88, 10.31, 9.21], [-1.47, 12.67, 9.93], [-2.9, 15.0, 10.58], [-1.45, 8.91, 11.23], [-2.86, 11.21, 11.93], [-2.51, 14.87, 13.37], [-1.39, 12.01, 14.18], [-2.76, 9.56, 14.88], [-1.35, 15.67, 15.62], [-2.79, 13.32, 16.16], [-1.39, 10.94, 16.88], [-2.81, 17.03, 17.54], [-1.38, 14.66, 18.24], [-2.8, 12.32, 18.89], [-1.39, 9.94, 19.56], [-2.81, 16.06, 20.22], [-1.39, 13.7, 20.91], [-2.8, 11.35, 21.57], [-1.4, 8.97, 22.24], [-2.82, 15.09, 22.92], [-1.4, 12.75, 23.62], [-2.81, 10.36, 24.21], [-1.41, 16.47, 24.94], [-0.01, 3.74, 2.51], [1.4, 6.1, 3.25], [-0.02, 0.0, 3.85], [1.39, 2.33, 4.53], [-0.03, 4.67, 5.21], [1.38, 7.05, 5.88], [-0.04, 0.91, 6.55], [1.37, 3.25, 7.2], [-0.05, 5.61, 7.86], [1.37, 7.98, 8.56], [-0.07, 1.83, 9.24], [1.35, 4.16, 9.84], [-0.08, 6.58, 10.47], [1.35, 0.44, 11.24], [-0.08, 2.7, 11.94], [1.18, 5.09, 12.35], [0.02, 7.43, 13.14], [1.43, 3.32, 14.3], [0.01, 1.05, 14.92], [1.46, 7.16, 15.5], [0.03, 4.8, 16.19], [1.45, 2.44, 16.93], [0.02, 8.55, 17.53], [1.44, 6.19, 18.21], [0.02, 3.83, 18.88], [1.44, 1.47, 19.58], [0.02, 7.58, 20.23], [1.43, 5.23, 20.9], [0.02, 2.87, 21.58], [1.43, 0.49, 22.24], [0.01, 6.62, 22.92], [1.42, 4.28, 23.61], [0.01, 1.89, 24.2], [1.42, 7.99, 24.94], [-0.01, 12.22, 2.52], [1.4, 14.57, 3.25], [-0.02, 8.48, 3.85], [1.39, 10.8, 4.54], [-0.03, 13.15, 5.22], [1.38, 15.52, 5.88], [-0.04, 9.39, 6.54], [1.37, 11.73, 7.22], [-0.04, 14.09, 7.89], [1.34, 16.45, 8.56], [-0.04, 10.32, 9.23], [1.34, 12.66, 9.9], [-0.11, 15.0, 10.57], [1.37, 8.9, 11.3], [-0.06, 11.23, 11.92], [1.32, 13.67, 12.5], [-0.02, 15.92, 13.19], [1.44, 11.74, 14.32], [0.04, 9.53, 14.87], [1.46, 15.6, 15.54], [0.05, 13.28, 16.2], [1.45, 10.88, 16.91], [0.04, 17.03, 17.58], [1.44, 14.66, 18.24], [0.03, 12.3, 18.88], [1.43, 9.94, 19.58], [0.02, 16.05, 20.24], [1.43, 13.7, 20.91], [0.02, 11.35, 21.57], [1.43, 8.96, 22.24], [0.01, 15.09, 22.92], [1.42, 12.75, 23.61], [0.01, 10.36, 24.2], [1.42, 16.47, 24.95], [2.82, 12.21, 2.52], [4.22, 14.57, 3.25], [2.81, 8.48, 3.85], [4.22, 10.8, 4.54], [2.8, 13.14, 5.21], [4.2, 15.52, 5.87], [2.79, 9.39, 6.55], [4.19, 11.73, 7.22], [2.78, 14.09, 7.88], [4.18, 16.46, 8.53], [2.77, 10.31, 9.25], [4.18, 12.66, 9.89], [2.75, 15.04, 10.49], [4.12, 8.84, 11.35], [2.77, 11.24, 11.92], [4.11, 13.66, 12.49], [2.81, 15.96, 13.14], [4.22, 11.72, 14.33], [2.83, 9.2, 14.02], [4.27, 15.58, 15.51], [2.86, 13.25, 16.2], [4.24, 10.87, 16.93], [2.86, 17.02, 17.54], [4.27, 14.66, 18.22], [2.85, 12.31, 18.9], [4.26, 9.94, 19.59], [2.85, 16.06, 20.23], [4.26, 13.7, 20.9], [2.84, 11.35, 21.58], [4.25, 8.96, 22.24], [2.84, 15.09, 22.92], [4.25, 12.75, 23.61], [2.83, 10.36, 24.21], [4.24, 16.47, 24.94]]}, "run_times": ["search for forms and paths on the learned potential PET-MAD, 2 runs (159 to 161 atoms): 339 to 1,274 s each on 16 vCPUs (AMD EPYC).", "r²SCAN relaxations of forms, paths and saddles in the DFT code, 14 runs (107 to 161 atoms): 49 to 472 s each on 8 vCPUs (AMD EPYC).", "search for forms and paths on the learned potential PET-MAD, 10 runs (107 to 161 atoms): 2 to 695 s each on 8 vCPUs (AMD EPYC, Intel Xeon).", "r²SCAN single point, with a search for lower electronic states, in the DFT code, 10 runs (159 to 161 atoms): 13 to 23 s each on one H200.", "r²SCAN single point, with a search for lower electronic states, in the DFT code, 2 runs (159 to 161 atoms): 13 to 16 s each on one H100.", "PBEsol stresses of the perfect crystal, for its lattice, in the DFT code (1 atoms): 4 s on 16 vCPUs (AMD EPYC).", "PBEsol single point, with a search for lower electronic states, in the DFT code, 5 runs (159 to 161 atoms): 12 to 15 s each on one H200.", "RPBE stresses of the perfect crystal, for its lattice, in the DFT code (1 atoms): 4 s on 16 vCPUs (AMD EPYC).", "RPBE single point, with a search for lower electronic states, in the DFT code, 6 runs (159 to 161 atoms): 11 to 18 s each on one H200.", "PBEsol single point, with a search for lower electronic states, in the DFT code (161 atoms): 12 s on one H100.", "r²SCAN single point, with a search for lower electronic states, in the DFT code (160 atoms): 110 s on 16 vCPUs (AMD EPYC).", "PBEsol single point, with a search for lower electronic states, in the DFT code (160 atoms): 86 s on 16 vCPUs (AMD EPYC).", "RPBE single point, with a search for lower electronic states, in the DFT code (160 atoms): 78 s on 16 vCPUs (AMD EPYC).", "r²SCAN single point, with a search for lower electronic states, in the DFT code, 5 runs (107 to 109 atoms): 74 to 95 s each on 8 vCPUs (AMD EPYC).", "PBEsol single point, with a search for lower electronic states, in the DFT code, 5 runs (107 to 109 atoms): 36 to 44 s each on 8 vCPUs (AMD EPYC).", "RPBE single point, with a search for lower electronic states, in the DFT code, 5 runs (107 to 109 atoms): 38 to 50 s each on 8 vCPUs (AMD EPYC)."]}